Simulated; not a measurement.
{"series": "Core-level shifts of Be in zinc-blende GaAs", "what_changes": "its site, its partner and the charge", "about": "These values are gathered from the members' own records, and the series may have further members that aren't given here. A pair of members is compared in the methods that have both. The methods disagree on it if two put it in opposite orders, each by more than any stated margin, and it's otherwise too close to tell if one is within that margin. Signs are counted likewise. A percentage is null where the mean size is within the margin. Agreement between methods doesn't show that they're right.", "quantities": [{"quantity": "its Be 1s shift, against the line of Be_Ga(-1) in the same crystal, in eV", "methods_and_checks": ["Each is a ΔSCF shift in VASP, with a whole core hole, on r²SCAN's structure in a cell of 216 sites, and is positive for a higher binding energy. A small v is a vacancy. This method missed its lab check: r²SCAN's shifts of hosts' atoms were a mean 56% off those measured for the same bonds at surfaces, at interfaces and in films, mostly too large at charged defects and too small at neutral ones, and its shifts of guests were 89% off. That of Si–H in silicon had the wrong sign, and no metal's line was checked. For Be 1s, r²SCAN's initial-state shifts are rough, and so are its screening parts. The whole shifts aren't affected. With one k-point, atoms that should be alike beside a deep defect in silicon can differ in their places and shifts, and the most shifted of them is the one given. This host's narrow gap probably gives it the same error."], "members": [{"member": "As_Ga–Be_Ga(+1)", "note": "The Be has 4 As at 2.27 to 2.34 Å. With the hole the far atoms feel only part of the charge that they do of a hole in the perfect crystal (58% in r²SCAN). So some charge may have fallen towards that hole, or another final state may lie close by, and this shift is less sure. With the hole in the reference the far atoms feel only part of the charge that they do of a hole in the perfect crystal (69% in PBEsol). So some charge may have fallen towards that hole, or another final state may lie close by, and this shift is less sure.", "r²SCAN": 0.53, "HSE06": 0.54, "PBEsol": 0.5}, {"member": "As_Ga–Be_Ga(-1)", "note": "The Be has 4 As at 2.29 Å. With the hole the far atoms feel only part of the charge that they do of a hole in the perfect crystal (71% in r²SCAN). So some charge may have fallen towards that hole, or another final state may lie close by, and this shift is less sure. With the hole in the reference the far atoms feel only part of the charge that they do of a hole in the perfect crystal (69% in PBEsol). So some charge may have fallen towards that hole, or another final state may lie close by, and this shift is less sure.", "r²SCAN": 0.02, "HSE06": 0.02, "PBEsol": 0.03}, {"member": "Be_Ga–Ga_As(+1)", "note": "The Be has 3 As at 2.21 to 2.22 Å and 1 Ga at 2.79 Å. In the search for starts, another spin was too close to this closed shell to tell which is lower. With the hole the lowest empty level lies only 0.18 eV in PBEsol above the highest filled one, at this k-point, and the far atoms feel only part of the charge that they do of a hole in the perfect crystal (60% in PBEsol). So some charge may have fallen towards that hole, or another final state may lie close by, and this shift is less sure. With the hole in the reference the far atoms feel only part of the charge that they do of a hole in the perfect crystal (69% in PBEsol). So some charge may have fallen towards that hole, or another final state may lie close by, and this shift is less sure.", "r²SCAN": 0.65, "HSE06": 0.78, "PBEsol": 0.57}, {"member": "Be_Ga–Ga_As(-1)", "note": "The Be has 3 As at 2.21 Å. With the hole the far atoms feel only part of the charge that they do of a hole in the perfect crystal (71% in PBEsol). So some charge may have fallen towards that hole, or another final state may lie close by, and this shift is less sure. With the hole in the reference the far atoms feel only part of the charge that they do of a hole in the perfect crystal (69% in PBEsol). So some charge may have fallen towards that hole, or another final state may lie close by, and this shift is less sure.", "r²SCAN": 0.49, "HSE06": 0.57, "PBEsol": 0.4}, {"member": "Be_Ga–H_i(0)", "note": "The Be has 3 As at 2.22 to 2.23 Å. With the hole in the reference the far atoms feel only part of the charge that they do of a hole in the perfect crystal (69% in PBEsol). So some charge may have fallen towards that hole, or another final state may lie close by, and this shift is less sure.", "r²SCAN": 0.66, "HSE06": 0.71, "PBEsol": 0.6}, {"member": "Be_Ga–Li_i(0)", "note": "The Be has 4 As at 2.24 to 2.35 Å and 1 Li at 2.41 Å. With the hole in the reference the far atoms feel only part of the charge that they do of a hole in the perfect crystal (69% in PBEsol). So some charge may have fallen towards that hole, or another final state may lie close by, and this shift is less sure.", "r²SCAN": 0.45, "HSE06": 0.46, "PBEsol": 0.42}, {"member": "Be_Ga–N_As(-1)", "note": "The Be has 1 N at 1.77 Å and 3 As at 2.43 to 2.44 Å. With the hole in the reference the far atoms feel only part of the charge that they do of a hole in the perfect crystal (69% in PBEsol). So some charge may have fallen towards that hole, or another final state may lie close by, and this shift is less sure.", "r²SCAN": 0.84, "HSE06": 0.86, "PBEsol": 0.76}, {"member": "Be_Ga–O_As(0)", "note": "The Be has 3 As at 2.21 Å. With the hole in the reference the far atoms feel only part of the charge that they do of a hole in the perfect crystal (69% in PBEsol). So some charge may have fallen towards that hole, or another final state may lie close by, and this shift is less sure.", "r²SCAN": 0.72, "HSE06": 0.77, "PBEsol": 0.66}, {"member": "Be_Ga–S_As(0)", "note": "The Be has 1 S at 2.29 Å and 3 As at 2.30 Å. With the hole in the reference the far atoms feel only part of the charge that they do of a hole in the perfect crystal (69% in PBEsol). So some charge may have fallen towards that hole, or another final state may lie close by, and this shift is less sure.", "r²SCAN": 0.84, "HSE06": 0.86, "PBEsol": 0.77}, {"member": "Be_Ga–Se_As(0)", "note": "The Be has 3 As at 2.28 Å and 1 Se at 2.39 Å. With the hole in the reference the far atoms feel only part of the charge that they do of a hole in the perfect crystal (69% in PBEsol). So some charge may have fallen towards that hole, or another final state may lie close by, and this shift is less sure.", "r²SCAN": 0.7, "HSE06": 0.71, "PBEsol": 0.64}, {"member": "Be_Ga–Si_Ga(0)", "note": "The Be has 4 As at 2.28 to 2.34 Å. With the hole in the reference the far atoms feel only part of the charge that they do of a hole in the perfect crystal (69% in PBEsol). So some charge may have fallen towards that hole, or another final state may lie close by, and this shift is less sure.", "r²SCAN": 0.3, "HSE06": 0.31, "PBEsol": 0.29}, {"member": "Be_Ga–Sn_Ga(0)", "note": "The Be has 4 As at 2.29 to 2.30 Å. With the hole in the reference the far atoms feel only part of the charge that they do of a hole in the perfect crystal (69% in PBEsol). So some charge may have fallen towards that hole, or another final state may lie close by, and this shift is less sure.", "r²SCAN": 0.26, "HSE06": 0.26, "PBEsol": 0.24}, {"member": "Be_Ga–Te_As(0)", "note": "The Be has 3 As at 2.26 Å and 1 Te at 2.51 Å. With the hole in the reference the far atoms feel only part of the charge that they do of a hole in the perfect crystal (69% in PBEsol). So some charge may have fallen towards that hole, or another final state may lie close by, and this shift is less sure.", "r²SCAN": 0.45, "HSE06": 0.46, "PBEsol": 0.42}, {"member": "Be_Ga–v_As(+2)", "note": "The Be has 3 As at 2.21 Å. With the hole in the reference the far atoms feel only part of the charge that they do of a hole in the perfect crystal (69% in PBEsol). So some charge may have fallen towards that hole, or another final state may lie close by, and this shift is less sure.", "r²SCAN": 1.13, "HSE06": 1.18, "PBEsol": 1.07}, {"member": "Be_Ga–v_As(0)", "note": "The Be has 3 As at 2.21 Å. With the hole in the reference the far atoms feel only part of the charge that they do of a hole in the perfect crystal (69% in PBEsol). So some charge may have fallen towards that hole, or another final state may lie close by, and this shift is less sure.", "r²SCAN": 0.73, "HSE06": 0.78, "PBEsol": 0.68}], "agreement": {"margin": 0.1, "all methods": {"on_each_member's_sign": {"agree": 14, "disagree": 0, "too_close_to_tell": 1}, "on_each_pair's_order": {"agree": 79, "disagree": 0, "too_close_to_tell": 26}}, "HSE06 against r²SCAN": {"on_each_member's_sign": {"agree": 14, "disagree": 0, "too_close_to_tell": 1}, "on_each_pair's_order": {"agree": 81, "disagree": 0, "too_close_to_tell": 24}, "mean_difference": 0.0333, "mean_absolute_difference_as_percent_of_the_mean_size": 5.7, "mean_absolute_difference_in_changes_between_members_as_percent_of_their_mean_size": 11.9}, "PBEsol against r²SCAN": {"on_each_member's_sign": {"agree": 14, "disagree": 0, "too_close_to_tell": 1}, "on_each_pair's_order": {"agree": 82, "disagree": 0, "too_close_to_tell": 23}, "mean_difference": -0.048, "mean_absolute_difference_as_percent_of_the_mean_size": 8.4, "mean_absolute_difference_in_changes_between_members_as_percent_of_their_mean_size": 10.6}}}]}